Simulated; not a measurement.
{"material": "P4mm PbTiO₃(100) on P6₃/mmc WS₂(0001)", "family": "junctions of semiconductors and insulators", "design": {"substrate": "WS2", "film": "PbTiO3", "fit": 1}, "method": "One abrupt interface between two stoichiometric slabs in vacuum, at 0 K, with the film strained to the substrate. Each crystal was relaxed beforehand in r²SCAN+rVV10 in VASP. The learned potential PET-MAD ranked its faces and endings, and with D3 chose the arrangement, and but for a ferromagnet set the film's thinning and inner displacements and each slab's far face, which DFT holds as they are. r²SCAN+rVV10 in our DFT code (PAW, 480 eV, dipole correction) relaxed up to 6 Å on each side of the interface, and the same atoms of each slab alone, for up to three pairs of endings. The values are those of the pair with the highest work of separation less what its two cuts cost in the potential. Band edges are those of the unstrained bulk crystals in HSE06, plus any spin–orbit shift from r²SCAN in VASP, lined up by the atoms' potentials in each slab's middle, and followed to the interface along any field there.", "check_against_measurements": {"summary": "The valence offsets were compared with published measurements on 103 pairs, whatever face was measured, and the conduction offsets on 40, many of them derived from measured gaps. They were 0.91 and 0.93 eV off (root mean square). Half of the valence offsets were within 0.38 eV, but 19 missed by over 1 eV, and the worst by 3.9 eV. Sorted afterwards, those with a face that is said to be made neutral by a partly filled plane, or with a warning of a field, did no better than predicting no change, and those with a gap of over 6 eV were about 1.2 eV off. The work and the dipole are unchecked. About a fifth of the library was added after this comparison: most of its magnets, ordered alloys and semimetals, every crystal of over 24 atoms, and those with Pr, Nd or a noble gas.", "properties": {"valence offset": {"bar": "missed, with a mean error in a change of 0.92 eV, against a bar of 0.35 and 1.76 for predicting no change", "least_change_taken_as_resolved": "0.95 eV"}, "conduction offset": {"bar": "missed, with a mean error in a change of 0.70 eV, against a bar of 0.35 and 1.42 for predicting no change", "least_change_taken_as_resolved": "0.95 eV"}}}, "known_limit": "Where a line on other endings gives only their values, their warnings weren't printed. Such an ending may have a field, charge in its bands, next to no gap or rearranged atoms, as about half of those in a test of junctions did.", "warnings": ["Nothing tests whether the two crystals would react, or whether this interface could be grown. Other faces, endings or oxygen contents can give very different values."], "caution": "Some of these results are doubtful; see the notes after them.", "substrate": {"formula": "WS2", "space_group": "P6_3/mmc", "lattice_lengths_A": [3.167, 3.167, 12.419], "face": "(0001)", "cells_in_the_ending": 1, "outer_planes_before_relaxing": "S, W at 1.6 Å", "hse06_gap_eV": 1.5, "spin_orbit_coupling_included": true, "bare_ionisation_energy_eV": 5.45, "bare_electron_affinity_eV": 3.95}, "film": {"formula": "PbTiO3", "space_group": "P4mm", "lattice_lengths_A": [3.895, 3.895, 4.133], "face": "(100)", "cells_in_the_ending": 1, "outer_planes_before_relaxing": "TiO₂, PbO at 1.9 Å", "hse06_gap_eV": 2.86, "spin_orbit_coupling_included": true, "bare_ionisation_energy_eV": 6.2, "bare_electron_affinity_eV": 3.34}, "fit": "5 cells of PbTiO₃(100) on 9 of WS₂(0001), with [011] along [1-100], in 78.2 Å² and 233 atoms; the film is strained by +2.1% and −4.9% in the plane and +1.1% along its normal", "values": {"valence_offset_eV": -0.46, "conduction_offset_eV": 0.9, "work_of_separation_J_per_m2": 0.5, "shortest_distance_across_A": 2.85, "interface_dipole_eV": 0.29, "alignment": "straddling (type I), with the lower conduction edge in WS₂ and the higher valence edge in WS₂"}, "standard_errors": {}, "definitions": {"valence_offset_eV": "The film's valence edge less the substrate's.", "conduction_offset_eV": "The film's conduction edge less the substrate's.", "work_of_separation_J_per_m2": "The energy to part the interface into two relaxed slabs, with the film still strained.", "shortest_distance_across_A": "The shortest distance between an atom of the substrate and one of the film.", "interface_dipole_eV": "How far joining raises the film's levels against the substrate's, from where a common vacuum level puts them."}, "search": ["the learned potential PET-MAD, with D3's dispersion, relaxed 32 placings of 2 pairs of endings, and has a work of separation of 0.63 J/m² for this one", "WS₂ ends, before relaxing and in one cell of its face, in S, W at 1.6 Å", "PbTiO₃ ends, before relaxing and in one cell of its face, in TiO₂, PbO at 1.9 Å"], "other_endings": ["in the same DFT with PbTiO₃ ending in PbO, TiO₂ at 1.9 Å, which ranks 0.08 J/m² behind: valence offset +0.18 eV, conduction offset +1.53 eV, dipole −0.15 eV and work of separation 0.42 J/m²"], "bonding": "shortest distance across 2.85 Å (Ti–S, the film's atom first); contacts within 1.17 times their covalent radii and 0.7 Å of both atoms' shortest: Ti–S 5.1 per nm² at 2.85–3.05 Å", "structure": {"cell_A": [[0.0, 5.486, 0.0], [-14.253, -2.743, 0.0], [0.0, 0.0, 56.0]], "symbols": "S W S S W S S W S S W S S W S S W S S W S S W S S W S S W S S W S S W S S W S S W S S W S S W S S W S S W S S W S S W S S W S S W S S W S S W S S W S S W S S W S S W S S W S S W S S W S S W S S W S S W S S W S S W S Pb O Ti O O Pb O Ti O O Pb O Ti O O Pb O Ti O O Pb O Ti O O Pb O Ti O O Pb O Ti O O Pb O Ti O O Pb O Ti O O Pb O Ti O O Pb O Ti O O Pb O Ti O O Pb O Ti O O Pb O Ti O O Pb O Ti O O Pb O Ti O O Pb O Ti O O Pb O Ti O O Pb O Ti O O Pb O Ti O O Pb O Ti O O Pb O Ti O O Pb O Ti O O Pb O Ti O O Pb O Ti O O", "substrate_atoms": 108, "positions_from_the_learned_potential_A": [[-11.08, 0.91, 7.0], [-12.67, 1.83, 8.56], [-11.09, 0.91, 10.12], [-12.67, 1.83, 13.17], [-11.09, 0.91, 14.73], [-12.67, 1.83, 16.3], [-11.09, 0.91, 19.38], [-12.67, 1.83, 20.94], [-11.09, 0.91, 22.51], [-12.67, 0.01, 25.53], [-11.07, -0.91, 27.06], [-12.64, -0.0, 28.63], [-7.92, 0.91, 7.0], [-9.5, 1.83, 8.56], [-7.92, 0.91, 10.12], [-9.5, 1.83, 13.17], [-7.92, 0.91, 14.73], [-9.5, 1.83, 16.3], [-7.92, 0.91, 19.38], [-9.5, 1.83, 20.94], [-7.92, 0.91, 22.51], [-9.49, -0.0, 25.5], [-7.92, -0.91, 27.08], [-9.5, 0.01, 28.62], [-9.5, 3.66, 7.0], [-11.09, -0.92, 8.56], [-9.5, 3.66, 10.12], [-11.09, -0.91, 13.17], [-9.5, -1.83, 14.73], [-11.09, -0.91, 16.3], [-9.5, -1.83, 19.38], [-11.09, -0.91, 20.94], [-9.5, -1.83, 22.51], [-11.09, 2.74, 25.51], [-9.5, 1.83, 27.06], [-11.08, 2.75, 28.62], [-4.75, 0.91, 7.0], [-6.34, 1.83, 8.56], [-4.75, 0.91, 10.12], [-6.33, 1.83, 13.17], [-4.75, 0.91, 14.73], [-6.33, 1.83, 16.3], [-4.75, 0.91, 19.38], [-6.33, 1.83, 20.94], [-4.75, 0.91, 22.51], [-6.33, 0.01, 25.53], [-4.74, -0.91, 27.08], [-6.33, -0.0, 28.65], [-6.33, 3.66, 7.0], [-7.92, -0.92, 8.56], [-6.33, 3.66, 10.12], [-7.92, -0.91, 13.17], [-6.33, 3.66, 14.73], [-7.92, -0.91, 16.3], [-6.33, 3.66, 19.38], [-7.92, -0.91, 20.94], [-6.33, 3.66, 22.51], [-7.91, 2.75, 25.52], [-6.33, 1.83, 27.1], [-7.95, 2.75, 28.63], [-1.58, 0.91, 7.0], [-3.17, 1.83, 8.56], [-1.58, 0.91, 10.12], [-3.17, 1.83, 13.17], [-1.58, 0.91, 14.73], [-3.17, 1.83, 16.3], [-1.58, 0.91, 19.38], [-3.17, 1.83, 20.94], [-1.58, 0.91, 22.51], [-3.17, -0.0, 25.5], [-1.59, 4.57, 27.06], [-3.16, 0.01, 28.63], [-3.17, 3.66, 7.0], [-4.75, 4.57, 8.56], [-3.17, 3.66, 10.12], [-4.75, 4.57, 13.17], [-3.17, 3.66, 14.73], [-4.75, 4.57, 16.3], [-3.17, 3.66, 19.38], [-4.75, 4.57, 20.94], [-3.17, 3.66, 22.51], [-4.76, 2.75, 25.52], [-3.16, 1.83, 27.06], [-4.71, 2.75, 28.63], [-12.67, -1.83, 7.0], [-0.0, 1.83, 8.56], [-12.67, -1.83, 10.12], [-0.0, 1.83, 13.17], [-12.67, -1.83, 14.73], [-0.0, 1.83, 16.3], [-12.67, -1.83, 19.38], [-0.0, 1.83, 20.94], [-12.67, -1.83, 22.51], [-14.25, -2.74, 25.52], [-12.67, 1.83, 27.09], [-0.03, 0.0, 28.64], [-14.25, 0.91, 7.0], [-1.58, 4.57, 8.56], [-14.25, 0.91, 10.12], [-1.58, 4.57, 13.17], [-0.0, 3.66, 14.73], [-1.58, 4.57, 16.3], [-0.0, 3.66, 19.38], [-1.58, 4.57, 20.94], [-0.0, 3.66, 22.51], [-1.57, 2.74, 25.51], [-14.25, -0.91, 27.08], [-1.58, 2.75, 28.62], [-9.73, -0.01, 48.98], [-9.14, 2.73, 49.0], [-9.41, 2.73, 47.14], [-10.57, 1.3, 47.12], [-7.73, 1.4, 47.13], [-9.58, 0.01, 45.09], [-9.13, 2.72, 45.12], [-9.4, 2.75, 43.16], [-10.58, 1.3, 43.16], [-7.75, 1.36, 43.16], [-9.55, 0.01, 41.19], [-9.14, 2.72, 41.2], [-9.4, 2.75, 39.22], [-10.58, 1.3, 39.22], [-7.75, 1.36, 39.22], [-9.55, 0.01, 37.26], [-9.14, 2.72, 37.26], [-9.41, 2.74, 35.32], [-10.59, 1.33, 35.32], [-7.75, 1.37, 35.31], [-9.49, 0.0, 33.19], [-9.17, 2.73, 33.33], [-9.41, 2.74, 31.49], [-10.6, 1.35, 31.4], [-7.75, 1.35, 31.42], [-1.18, 2.73, 48.98], [-0.58, -0.02, 49.0], [-0.86, -0.01, 47.14], [-2.02, 4.04, 47.12], [-13.43, 1.4, 47.13], [-1.03, 2.76, 45.09], [-0.58, -0.03, 45.12], [-0.85, 0.01, 43.16], [-2.03, 4.05, 43.16], [-13.45, 1.36, 43.16], [-1.0, 2.76, 41.19], [-0.59, -0.03, 41.2], [-0.85, 0.01, 39.22], [-2.03, 4.05, 39.22], [-13.45, 1.36, 39.22], [-1.0, 2.76, 37.26], [-0.59, -0.03, 37.26], [-0.86, -0.01, 35.31], [-2.04, 4.07, 35.32], [-13.45, 1.37, 35.3], [-0.93, 2.74, 33.19], [-0.62, -0.02, 33.33], [-0.86, -0.01, 31.48], [-2.06, 4.1, 31.39], [-13.46, 1.35, 31.43], [-12.58, 2.73, 48.98], [-11.99, -0.02, 49.0], [-12.26, -0.01, 47.14], [-13.42, -1.44, 47.12], [-10.58, -1.34, 47.13], [-12.43, 2.76, 45.09], [-11.98, -0.03, 45.12], [-12.25, 0.01, 43.16], [-13.43, -1.44, 43.16], [-10.6, -1.38, 43.16], [-12.4, 2.76, 41.19], [-11.99, -0.03, 41.2], [-12.25, 0.01, 39.22], [-13.43, -1.44, 39.22], [-10.6, -1.38, 39.22], [-12.4, 2.76, 37.26], [-11.99, -0.03, 37.26], [-12.26, -0.01, 35.31], [-13.45, -1.41, 35.31], [-10.6, -1.38, 35.31], [-12.34, 2.73, 33.21], [-12.01, -0.02, 33.34], [-12.27, -0.01, 31.48], [-13.45, -1.4, 31.42], [-10.59, -1.37, 31.4], [-6.88, 2.73, 48.98], [-6.28, -0.02, 49.0], [-6.56, -0.01, 47.14], [-7.72, -1.44, 47.12], [-4.88, 4.15, 47.13], [-6.73, 2.76, 45.09], [-6.28, -0.03, 45.12], [-6.55, 0.01, 43.16], [-7.73, -1.44, 43.16], [-4.9, 4.11, 43.16], [-6.7, 2.76, 41.19], [-6.29, -0.03, 41.2], [-6.55, 0.01, 39.22], [-7.73, -1.44, 39.22], [-4.9, 4.11, 39.22], [-6.7, 2.76, 37.26], [-6.29, -0.03, 37.26], [-6.56, -0.01, 35.31], [-7.75, -1.41, 35.32], [-4.9, 4.11, 35.31], [-6.63, 2.74, 33.21], [-6.31, -0.01, 33.35], [-6.56, -0.01, 31.48], [-7.75, -1.39, 31.42], [-4.9, 4.1, 31.44], [-4.03, -0.01, 48.98], [-3.43, 2.73, 49.0], [-3.71, 2.73, 47.14], [-4.87, 1.3, 47.12], [-2.03, 1.4, 47.13], [-3.88, 0.01, 45.09], [-3.43, 2.72, 45.12], [-3.7, 2.75, 43.16], [-4.88, 1.3, 43.16], [-2.05, 1.36, 43.16], [-3.85, 0.01, 41.19], [-3.44, 2.72, 41.2], [-3.7, 2.75, 39.22], [-4.88, 1.3, 39.22], [-2.05, 1.36, 39.22], [-3.85, 0.01, 37.26], [-3.44, 2.72, 37.26], [-3.71, 2.73, 35.32], [-4.89, 1.33, 35.32], [-2.05, 1.37, 35.31], [-3.79, -0.0, 33.22], [-3.45, 2.72, 33.33], [-3.72, 2.73, 31.49], [-4.9, 1.34, 31.43], [-2.04, 1.36, 31.38]], "relaxed_positions_A": [[-11.08, 0.91, 7.0], [-12.67, 1.83, 8.56], [-11.09, 0.91, 10.12], [-12.67, 1.83, 13.17], [-11.09, 0.91, 14.73], [-12.67, 1.83, 16.3], [-11.09, 0.91, 19.38], [-12.67, 1.83, 20.94], [-11.09, 0.91, 22.51], [-12.67, -0.0, 25.62], [-11.07, -0.92, 27.16], [-12.64, -0.01, 28.73], [-7.92, 0.91, 7.0], [-9.5, 1.83, 8.56], [-7.92, 0.91, 10.12], [-9.5, 1.83, 13.17], [-7.92, 0.91, 14.73], [-9.5, 1.83, 16.3], [-7.92, 0.91, 19.38], [-9.5, 1.83, 20.94], [-7.92, 0.91, 22.51], [-9.5, -0.01, 25.59], [-7.93, -0.92, 27.17], [-9.5, -0.0, 28.73], [-9.5, 3.66, 7.0], [-11.09, -0.92, 8.56], [-9.5, 3.66, 10.12], [-11.09, -0.91, 13.17], [-9.5, -1.83, 14.73], [-11.09, -0.91, 16.3], [-9.5, -1.83, 19.38], [-11.09, -0.91, 20.94], [-9.5, -1.83, 22.51], [-11.09, 2.73, 25.6], [-9.51, 1.82, 27.16], [-11.08, 2.74, 28.72], [-4.75, 0.91, 7.0], [-6.34, 1.83, 8.56], [-4.75, 0.91, 10.12], [-6.33, 1.83, 13.17], [-4.75, 0.91, 14.73], [-6.33, 1.83, 16.3], [-4.75, 0.91, 19.38], [-6.33, 1.83, 20.94], [-4.75, 0.91, 22.51], [-6.33, 0.0, 25.62], [-4.74, -0.92, 27.17], [-6.33, -0.01, 28.74], [-6.33, 3.66, 7.0], [-7.92, -0.92, 8.56], [-6.33, 3.66, 10.12], [-7.92, -0.91, 13.17], [-6.33, 3.66, 14.73], [-7.92, -0.91, 16.3], [-6.33, 3.66, 19.38], [-7.92, -0.91, 20.94], [-6.33, 3.66, 22.51], [-7.91, 2.74, 25.61], [-6.33, 1.83, 27.19], [-7.94, 2.74, 28.73], [-1.58, 0.91, 7.0], [-3.17, 1.83, 8.56], [-1.58, 0.91, 10.12], [-3.17, 1.83, 13.17], [-1.58, 0.91, 14.73], [-3.17, 1.83, 16.3], [-1.58, 0.91, 19.38], [-3.17, 1.83, 20.94], [-1.58, 0.91, 22.51], [-3.17, -0.01, 25.59], [-1.59, 4.56, 27.16], [-3.17, -0.0, 28.73], [-3.17, 3.66, 7.0], [-4.75, 4.57, 8.56], [-3.17, 3.66, 10.12], [-4.75, 4.57, 13.17], [-3.17, 3.66, 14.73], [-4.75, 4.57, 16.3], [-3.17, 3.66, 19.38], [-4.75, 4.57, 20.94], [-3.17, 3.66, 22.51], [-4.76, 2.74, 25.61], [-3.16, 1.82, 27.15], [-4.72, 2.74, 28.72], [-12.67, -1.83, 7.0], [-0.0, 1.83, 8.56], [-12.67, -1.83, 10.12], [0.0, 1.83, 13.17], [-12.67, -1.83, 14.73], [0.0, 1.83, 16.3], [-12.67, -1.83, 19.38], [0.0, 1.83, 20.94], [-12.67, -1.83, 22.51], [-14.25, -2.74, 25.62], [-12.67, 1.83, 27.18], [-0.03, -0.01, 28.74], [-14.25, 0.91, 7.0], [-1.58, 4.57, 8.56], [-14.25, 0.91, 10.12], [-1.58, 4.57, 13.17], [0.0, 3.66, 14.73], [-1.58, 4.57, 16.3], [0.0, 3.66, 19.38], [-1.58, 4.57, 20.94], [0.0, 3.66, 22.51], [-1.57, 2.73, 25.6], [-14.25, -0.92, 27.18], [-1.58, 2.74, 28.72], [-9.73, -0.0, 49.07], [-9.14, 2.74, 49.1], [-9.41, 2.74, 47.24], [-10.58, 1.31, 47.21], [-7.73, 1.41, 47.22], [-9.58, 0.02, 45.18], [-9.13, 2.72, 45.21], [-9.4, 2.76, 43.26], [-10.59, 1.31, 43.26], [-7.75, 1.37, 43.26], [-9.56, 0.02, 41.29], [-9.14, 2.72, 41.29], [-9.4, 2.76, 39.32], [-10.59, 1.31, 39.32], [-7.75, 1.37, 39.32], [-9.56, 0.02, 37.35], [-9.14, 2.72, 37.35], [-9.42, 2.74, 35.43], [-10.6, 1.35, 35.4], [-7.76, 1.38, 35.39], [-9.48, -0.0, 33.29], [-9.18, 2.73, 33.42], [-9.39, 2.74, 31.6], [-10.59, 1.36, 31.47], [-7.75, 1.37, 31.48], [-1.18, 2.74, 49.07], [-0.59, -0.01, 49.1], [-0.86, -0.0, 47.24], [-2.03, 4.05, 47.21], [-13.43, 1.41, 47.22], [-1.03, 2.76, 45.18], [-0.58, -0.02, 45.21], [-0.85, 0.01, 43.26], [-2.03, 4.05, 43.26], [-13.46, 1.37, 43.26], [-1.0, 2.76, 41.29], [-0.59, -0.02, 41.29], [-0.85, 0.01, 39.32], [-2.03, 4.05, 39.32], [-13.46, 1.37, 39.32], [-1.0, 2.76, 37.35], [-0.59, -0.02, 37.35], [-0.87, -0.0, 35.42], [-2.05, 4.09, 35.4], [-13.46, 1.38, 35.38], [-0.92, 2.74, 33.28], [-0.63, -0.01, 33.42], [-0.85, -0.0, 31.58], [-2.04, 4.1, 31.46], [-13.45, 1.37, 31.5], [-12.59, 2.74, 49.07], [-11.99, -0.01, 49.1], [-12.26, -0.0, 47.24], [-13.43, -1.44, 47.21], [-10.58, -1.33, 47.22], [-12.43, 2.76, 45.18], [-11.98, -0.02, 45.21], [-12.26, 0.01, 43.26], [-13.44, -1.43, 43.26], [-10.6, -1.37, 43.26], [-12.41, 2.76, 41.29], [-12.0, -0.02, 41.29], [-12.26, 0.01, 39.32], [-13.44, -1.43, 39.32], [-10.6, -1.37, 39.32], [-12.41, 2.76, 37.35], [-12.0, -0.02, 37.35], [-12.27, -0.0, 35.41], [-13.45, -1.4, 35.39], [-10.61, -1.37, 35.4], [-12.33, 2.74, 33.31], [-12.01, -0.01, 33.42], [-12.25, -0.01, 31.58], [-13.45, -1.38, 31.5], [-10.59, -1.37, 31.47], [-6.88, 2.74, 49.07], [-6.29, -0.01, 49.1], [-6.56, -0.0, 47.24], [-7.73, -1.44, 47.21], [-4.88, 4.15, 47.22], [-6.73, 2.76, 45.18], [-6.28, -0.02, 45.21], [-6.55, 0.01, 43.26], [-7.73, -1.43, 43.26], [-4.9, 4.11, 43.26], [-6.71, 2.76, 41.29], [-6.29, -0.02, 41.29], [-6.55, 0.01, 39.32], [-7.73, -1.43, 39.32], [-4.9, 4.11, 39.32], [-6.71, 2.76, 37.35], [-6.29, -0.02, 37.35], [-6.57, -0.0, 35.41], [-7.75, -1.4, 35.4], [-4.9, 4.12, 35.39], [-6.62, 2.74, 33.31], [-6.32, -0.01, 33.43], [-6.55, -0.0, 31.58], [-7.75, -1.38, 31.49], [-4.9, 4.12, 31.5], [-4.03, -0.0, 49.07], [-3.44, 2.74, 49.1], [-3.71, 2.74, 47.24], [-4.88, 1.31, 47.21], [-2.03, 1.41, 47.22], [-3.88, 0.02, 45.18], [-3.43, 2.72, 45.21], [-3.7, 2.76, 43.26], [-4.88, 1.31, 43.26], [-2.05, 1.37, 43.26], [-3.85, 0.02, 41.29], [-3.44, 2.72, 41.29], [-3.7, 2.76, 39.32], [-4.88, 1.31, 39.32], [-2.05, 1.37, 39.32], [-3.85, 0.02, 37.35], [-3.44, 2.72, 37.35], [-3.71, 2.74, 35.42], [-4.9, 1.35, 35.4], [-2.06, 1.38, 35.4], [-3.78, -0.0, 33.3], [-3.46, 2.73, 33.42], [-3.71, 2.74, 31.6], [-4.9, 1.36, 31.5], [-2.05, 1.37, 31.46]], "largest_force_eV_per_A": 0.064}, "notes_on_the_results": {"warnings": ["The interface has rearranged, moving an atom of S in WS₂ by 1.8 Å. The work includes that, and another search could end elsewhere."]}, "run_times": ["structure search with the learned potential PET-MAD and D3 (233 atoms): 542 s on 16 vCPUs (AMD EPYC).", "r²SCAN+rVV10 potentials and edges of a bulk crystal in our DFT code, 2 runs (5 to 6 atoms): 4 to 7 s each on 16 vCPUs (AMD EPYC).", "HSE06 band edges of a bulk crystal in our DFT code, 2 runs (5 to 6 atoms): 10 s each on 16 vCPUs (AMD EPYC).", "r²SCAN+rVV10 relaxation of a slab in our DFT code, 5 runs (108 to 233 atoms): 82 to 1,370 s each on 16 vCPUs (AMD EPYC, Intel Xeon).", "r²SCAN+rVV10 single point of a slab in our DFT code, 5 runs (108 to 233 atoms): 47 to 337 s each on 16 vCPUs (AMD EPYC, Intel Xeon)."]}